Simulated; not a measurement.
{"reaction": "Co(CH2CHCH2)(CO)3 + SiH2Cl2 → Co(SiHCl2)(CO)3 + CH3CHCH2", "what": "Silylation in the gas: the SiHCl2 of SiH2Cl2 takes the place of CH2CHCH2 on Co, and that leaves with its H.", "abbreviations": {"CH2CHCH2": "allyl"}, "about": "One reaction of two uncharged molecules in the gas. The first is a precursor for atomic layer or chemical vapour deposition, a fragment of one or the product of its earlier exchanges, and the other a co-reactant, etchant, by-product or radical that it may meet. Such reactions run where doses overlap, and are only analogues of those on a surface. The reaction was listed by rule, so the same pair may react faster in another way, and its molecules may never have been made. Each is taken as a monomer, though some, such as BH3 and many of Al's, dimerise. Formulas show which atoms are joined, and no multiple bonds.", "method": {"program": "PySCF 2.15.1, in Gaussian basis sets with density fitting. Elements beyond Kr have scalar-relativistic core potentials, and lighter ones no relativity.", "search": "The learned potential OrbMol-v2 searched each molecule's shapes, conformers and spins. It sought the path from random guesses with the bonds half made, and by drawing the free molecules together, and followed each saddle down on both sides. Isomers of one complex are taken to interconvert freely.", "structures": "The lowest few forms of each molecule and the lowest path's saddles were relaxed in ωB97X-D3(BJ), in def2-TZVP with def2-SVP on C and H. So were that path's intermediates, and the reactants' complex and the deepest one where the potential binds them by over 34 kJ/mol, in one whole spin. That functional also gave the harmonic vibrations (by finite differences), the dipoles, the Mayer bond orders and the Hirshfeld charges, whose free atoms are spherical, spin-restricted Hartree–Fock ones.", "energies": "Single points on those structures in def2-TZVPD, with no counterpoise correction. ωB97M-V is the main method, and each molecule has the spin that is lowest in it. Open shells are unrestricted, and so is a singlet saddle, pair's complex or molecule with a partly filled d shell, where ωB97X-D3(BJ) finds that lower. Those states were tested for stability only in that functional, from which the others start. The d⁰ molecules of Cr, Ru and Os were tested too, unless a doubt says otherwise, but are taken as open shells only where all four functionals prefer that by 8 kJ/mol or more, since exact exchange favours it. Other singlet molecules are restricted and untested. r²SCAN has no exact exchange, and usually puts barriers too low. Spin–orbit coupling is left out, but for the levels of free O, OH and halogen atoms, which are from separate first-order PBE0 runs in our DFT code.", "CCSD(T)": "On restricted Hartree–Fock orbitals with a frozen core, in def2-TZVPP, plus MP2's change on going to def2-QZVPP. It isn't extrapolated to a complete basis. Transition metals' outer s and p shells, and the d shells of Ga to Br and In to I, are correlated in these valence bases with no counterpoise correction, which overbinds their saddles and complexes (by up to 26 kJ/mol, or 39%, in a few tests in MP2).", "thermal_terms": "Ideal gases at 1 bar, of rigid rotors with unscaled harmonic vibrations, each in one conformer. The entropy of modes under about 100 cm⁻¹ is damped by Grimme's formula. All the methods share these terms.", "rates": "Transition-state theory from the free reactants over each saddle, with Eckart's tunnelling. That is in series with their meeting, as hard spheres 5 Å across, and with the products' parting, by detailed balance with such a meeting (or for a single product, with its falling apart at kT/h). They're forward rates, in the limit of high pressure, with any complex in a steady state. An error of 10 kJ/mol changes one eightfold at 300 °C. The shared entropies' error can be tenfold too, and isn't in the spread."}, "known_errors": ["Against measurements on small molecules, ωB97M-V missed three of our five marks. Its reaction enthalpies are off by 7 kJ/mol on average (8%) in 27 cases with no transition metal, which passed, and by 20 (24%) in 14 with one, which missed. Its 16 rates of abstraction are off threefold on average, which passed. Its 12 other rates are off twentyfold, and their changes between like cases by 106%, which missed. The worst are its only two of transition metals: Ti(NMe2)4 with NH3 is ten million times too slow, for no known reason, and Fe(CO)4 with H2, which changes spin, 20,000 times too fast. Its 20 activation energies are off by 7 kJ/mol (42%), which missed. In that order CCSD(T), which lacks that Ti case, is off by 6%, 16%, elevenfold, eightfold and 21%. Four more cases have no calculated rate. Nearly all the rates are of silanes and germanes, and none is of Mo, W, Ru, Rh or Ir, nor of an exchange between centres, a silylation, an addition to an oxo or a transfer of O.", "In 47 random cases with a rate, most of them small, a separate search from other random starts gave one over ten times higher in 1 (2%), by 300,000 times, and over ten times lower in 2.", "DFT refines only the potential's lowest saddle for a stage, unless that fails. "], "molecules": {"Co(CH2CHCH2)(CO)3": {"spin": "singlet", "reacting_bonds": ["Co–C 1.99 Å, order 0.48; summed over that group's 3 donor atoms, 1.93"], "charges_e": ["Co -0.02"], "dipole_D": 1.75, "symmetry_number": 1}, "SiH2Cl2": {"spin": "singlet", "reacting_bonds": ["H–Si 1.47 Å, order 0.94"], "dipole_D": 1.23, "symmetry_number": 2}, "Co(SiHCl2)(CO)3": {"spin": "singlet", "reacting_bonds": ["Co–Si 2.16 Å, order 0.91"], "charges_e": ["Co -0.11"], "dipole_D": 0.74, "symmetry_number": 1}, "CH3CHCH2": {"spin": "singlet", "reacting_bonds": ["H–C 1.10 Å, order 0.96"], "dipole_D": 0.39, "symmetry_number": 1}}, "reaction_enthalpy_at_298_K_kJ_mol": {"ωB97M-V": 16.1, "PW6B95-D3(BJ)": 10.1, "PBE0-D3(BJ)": 11.4, "r²SCAN-D4": 21.7, "CCSD(T)": 34.8, "range": "24.7 kJ/mol, 131% of their mean size", "signs": "agree"}, "of_which_zero_point_kJ_mol": 1.8, "reaction_entropy_at_298_K_J_mol_K": 22.9, "ωB97M-V_reaction_free_energy_at_1_bar_kJ_mol": {"100 °C": 8.0, "200 °C": 6.2, "300 °C": 4.5, "400 °C": 2.9}, "paths": [{"whole_spin": "singlet", "tries": 176, "path": "The lowest found. A lower one may exist.", "stages": [{"saddle_between": "the reactants' complex and the products' complex, by descents on the potential, whose saddle is like this one", "imaginary_mode_cm-1": "742i", "enthalpy_over_the_free_reactants_at_298_K_kJ_mol": {"ωB97M-V": 69.8, "PW6B95-D3(BJ)": 79.7, "PBE0-D3(BJ)": 69.0, "r²SCAN-D4": 74.0, "range": "10.7 kJ/mol, 15% of their mean size", "signs": "agree"}, "of_which_zero_point_kJ_mol": -0.2, "entropy_at_298_K_J_mol_K": -172.3, "parting": ["Co–C 2.11 Å, order 0.63; summed over that group's 3 donor atoms, 0.78", "H–Si 2.48 Å, order 0.05"], "forming": ["Co–Si 2.23 Å, order 0.86", "H–C 1.60 Å, order 0.27"], "other_bonds_between_the_two": ["Co–H 1.46 Å, order 0.58"], "charge_on_the_first_reactants_atoms_e": 0.08, "structure_Å": "Co 0.00 0.00 0.00; C 2.22 2.36 1.93; H 3.27 2.67 1.82; H 1.48 3.15 2.10; C 1.87 1.08 1.84; H 2.64 0.32 1.68; C 0.47 0.56 1.98; H 0.44 -0.28 2.68; H -0.17 1.35 2.41; C 1.59 -0.38 -0.79; O 2.58 -0.63 -1.30; C -1.33 -0.60 -1.04; O -2.21 -0.94 -1.69; C -0.12 1.77 -0.45; O -0.19 2.88 -0.69; Cl -0.13 -3.55 -0.59; Si 0.10 -2.07 0.83; H -0.86 0.19 1.16; H -0.91 -2.35 1.88; Cl 1.91 -2.51 1.73"}], "lowest_complexes_found": [{"what": "the products' complex", "enthalpy_over_the_free_reactants_at_298_K_kJ_mol": {"ωB97M-V": -81.5, "PW6B95-D3(BJ)": -75.9, "PBE0-D3(BJ)": -88.7, "r²SCAN-D4": -81.8, "range": "12.8 kJ/mol, 16% of their mean size", "signs": "agree"}, "entropy_at_298_K_J_mol_K": -172.4, "parting": ["Co–C 2.11 Å, order 0.57; summed over that group's 3 donor atoms, 1.13", "H–Si 4.34 Å, order 0.00"], "forming": ["Co–Si 2.25 Å, order 0.85", "H–C 1.10 Å, order 0.96"], "other_bonds_between_the_two": ["C–Si 2.67 Å, order 0.12"], "charge_on_the_first_reactants_atoms_e": 0.05}]}], "rates": {"°C": [100, 200, 300, 400], "log10_rate_constant_cm3_per_molecule_and_s": {"ωB97M-V": [-25.1, -23.0, -21.6, -20.5], "PW6B95-D3(BJ)": [-26.5, -24.1, -22.5, -21.3], "PBE0-D3(BJ)": [-25.0, -22.9, -21.5, -20.5], "r²SCAN-D4": [-25.7, -23.4, -21.9, -20.9], "range": [1.5, 1.2, 1.0, 0.8]}, "ωB97M-V_log10_chance_per_collision": [-15.5, -13.5, -12.1, -11.1], "ωB97M-V_limited_at_300_°C_by": "a saddle", "ωB97M-V_tunnelling_factor_at_the_highest_saddle": [1.5, 1.3, 1.2, 1.1]}, "doubts": ["Some of these results are doubtful; see the notes after them."], "notes_on_the_results": {"doubts": ["CCSD(T) is unsure for Co(CH2CHCH2)(CO)3, whose T1 diagnostic is 0.052.", "CCSD(T) is unsure for Co(SiHCl2)(CO)3, whose T1 diagnostic is 0.053.", "On the potential the singlet saddle's descent towards the reactants stops in a strained form, about 34 kJ/mol over them. The way between the two wasn't sought, so the barrier may be higher.", "In the product an atom bridges the metal and a Si (Si–Cl 2.10 Å, order 0.99), which its formula doesn't show."]}, "run_times": ["search over shapes, conformers and spins, with the learned potential OrbMol-v2, 4 runs (5 to 15 atoms): 13 to 78 s each on 4 vCPUs (AMD EPYC, Intel Xeon).", "ωB97X-D3(BJ) relaxations and vibrations, and single points in four functionals, in PySCF, 2 runs (11 to 15 atoms): 2,497 to 3,313 s each on 8 vCPUs (AMD EPYC).", "ωB97X-D3(BJ) relaxations and vibrations, and single points in four functionals, in PySCF, 2 runs (5 to 9 atoms): 66 to 117 s each on 4 vCPUs (AMD EPYC).", "search for a reaction's path, with the learned potential OrbMol-v2, 2 runs (20 atoms): 662 to 1,248 s each on 16 vCPUs (AMD EPYC, Intel Xeon).", "ωB97X-D3(BJ) saddle search and vibrations, and single points in four functionals, in PySCF (20 atoms): 1,665 s on 16 vCPUs (AMD EPYC).", "ωB97X-D3(BJ) relaxation of a complex, its vibrations, and single points in four functionals, in PySCF (20 atoms): 5,702 s on 16 vCPUs (Intel Xeon).", "CCSD(T) in a triple-zeta basis, and MP2 in that and a quadruple-zeta one, in PySCF, 2 runs (11 to 15 atoms): 4,518 to 4,663 s each on 32 vCPUs (AMD EPYC, Intel Xeon).", "CCSD(T) in a triple-zeta basis, and MP2 in that and a quadruple-zeta one, in PySCF, 2 runs (5 to 9 atoms): 63 to 78 s each on 4 vCPUs (AMD EPYC, Intel Xeon)."]}